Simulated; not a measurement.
{"property": "how strain changes a point defect's energies", "host": "monoclinic HfO2", "formula": "HfO2", "defect": "Ca on a site of Hf paired with Ti on a site of Hf", "symbol": "Ca_Hf–Ti_Hf", "method": "Plane-wave PAW DFT, in a supercell of 144 sites with one k-point away from Γ, Gaussian smearing of 0.01 eV and no symmetry, at 0 K and without vibrations, dispersion or spin–orbit coupling. Each charge starts from its own lowest site, structure and spin, which a search of many sites, rebonded shapes and random moves had found in r²SCAN and HSE06, without strain and with an older build. HSE06 relaxed the atoms to 0.005 eV/Å without strain, and to 0.01 at each strain of the series. DD-r²SCAN and r²SCAN each moved the atoms again, without strain. Each method has its own lattice and elastic constants, and its cutoff's middle is 510 eV in HSE06, 570 eV in DD-r²SCAN and 570 eV in r²SCAN. DD-r²SCAN is a dielectric-dependent global hybrid on r²SCAN, whose 22.0% of exact exchange is the inverse of r²SCAN's optical permittivity. Each relaxed cell was searched for lower electronic states, with an open shell's net spin held. A strained one starts from the unstrained structure and magnetic order, so another form may come lower under strain. Dipoles come from the stress less the perfect supercell's, averaged over the defect's own symmetry. Charged formation energies have Kumagai and Oba's correction, with r²SCAN's static permittivity and its slope in the strain. Their dipoles take the band edge's own slope, in place of the program's estimated offset.", "known_error": "Against measurements, and as a share of their mean size, HSE06 missed the volumes of 12 dopants in Si, Ge, GaAs and diamond by 20% on average, the pressure shifts of 16 levels in Si, Ge, GaAs and InP by 19%, and the traceless dipoles of 6 defects in Si and diamond by 26%, with every clear sign right. Most of those levels' shifts are largely the band's own. No other host was checked, and so no oxide or nitride.", "definitions": "Strain and stress are positive in tension. The conventional cell's a lies along x and its b in the plane of x and y, and tensors are listed as xx, yy, zz, yz, xz and xy. The elastic dipole is minus the formation energy's slope in the strain, with the atoms' chemical potentials fixed. The relaxation volume is that energy's slope in the pressure, where 1 Å³ is 6.24 meV/GPa. It's the crystal's change of volume at a fixed number of sites. An atom's listed neighbours are only its nearest, and may leave out bonds that are over about a tenth longer. A charged defect's values depend on where its electrons go, and have the Fermi level tied to the valence band's top unless they name the conduction band. Where a strain splits either edge, dipoles and slopes take its mean, while the series takes the highest valence state and the lowest conduction one. Under biaxial strain the crystal is a film on the named plane with a free face, and under uniaxial stress a bar along the named direction with free sides, both by linear elasticity. The values hold only for the printed form and its copies under the host's symmetry. Any form on an unlike site or along an unlike bond wasn't strained, though it can lie close in energy and have slopes of the other sign.", "notes": ["At the charge -3: In the search this pair lay above its separated parts at every Fermi level, so it isn't bound, and would last only while they can't move.", "By the search it can also take the charge 0, +1 and +2, at which it wasn't strained.", "All the methods share a supercell and k-point that needn't have the host's symmetry. Where an unpaired electron has nearly equal orbitals to choose from, that can pick one or turn the dipole."], "host_crystal": {"space_group": "P2_1/c", "a_b_c_Å": {"HSE06": [5.127, 5.174, 5.302], "DD-r²SCAN": [5.102, 5.164, 5.274], "r²SCAN": [5.113, 5.182, 5.295]}, "β_in_HSE06_degrees": 99.6, "volume_per_atom_Å3": {"HSE06": 11.56, "DD-r²SCAN": 11.42, "r²SCAN": 11.53}, "bulk_modulus_GPa": {"HSE06": 209, "DD-r²SCAN": 202, "r²SCAN": 195}, "elastic_constants_in_HSE06_GPa": {"C11": 358, "C12": 180, "C13": 107, "C15": 45, "C22": 421, "C23": 174, "C25": -9, "C33": 305, "C35": 2, "C44": 97, "C46": -11, "C55": 101, "C66": 141}, "band_gap_eV": {"HSE06": 5.72, "DD-r²SCAN": 6.59, "r²SCAN": 4.59}, "gap_under_pressure_meV_per_GPa": {"HSE06": 0.4, "DD-r²SCAN": 7.8, "r²SCAN": 5.4}, "dipole_to_add_per_unit_charge_for_the_conduction_band_in_HSE06_eV": [0.9, 1.7, -2.1, 0.0, -2.7, 0.0]}, "states": [{"charge": -2, "net_spin_μB": 0, "structure_in_HSE06": {"point_group_within_0.1_Å": "1", "in_words": "One Ca has 7 O at 2.20 to 2.42 Å, and lies on a site of Hf, which in the perfect crystal has 7 neighbours at a mean 2.15 Å. One Ti has 5 O at 1.76 to 2.12 Å and 1 O at 2.28 Å, and lies on a site of Hf, which in the perfect crystal has 7 neighbours at a mean 2.15 Å. The host's other largest moves are O by 0.32 Å.", "nearest_atoms_Å": ["Ca -1.38 1.27 0.24", "Ti 1.37 -1.27 -0.25", "O 0.54 0.04 0.58", "O -0.18 -2.35 -0.49", "O 0.74 -0.61 -2.03", "O 2.12 -2.60 1.17", "O 2.99 -0.18 -1.10", "O -0.19 2.95 -0.52", "O -2.15 -0.23 -1.26", "O 2.59 -2.81 -1.40", "O -0.59 2.02 2.25", "O -2.62 -0.30 1.50", "O -3.08 2.52 1.32", "O -2.62 2.46 -1.47"]}, "Bader_charges_and_volumes_in_HSE06": "Ca +1.59 e and 10.6 Å³; Ti +2.40 e and 7.1 Å³; the perfect host's Hf +2.77 e and 9.8 Å³; the perfect host's O -1.39 e and 12.5 Å³", "elastic_dipole_eV": {"HSE06": [12.1, 1.7, 4.3, 1.6, 1.2, 4.8], "DD-r²SCAN": [13.0, 1.3, 6.2, 1.4, 0.7, 4.6], "r²SCAN": [12.0, 1.8, 4.9, 1.2, 0.5, 3.9]}, "relaxation_volume_Å3": {"HSE06": 5.3, "DD-r²SCAN": 6.8, "r²SCAN": 6.2}, "relaxation_volume_with_the_Fermi_level_at_the_conduction_band_Å3": {"HSE06": 5.2, "DD-r²SCAN": 4.3, "r²SCAN": 4.5}, "slopes_of_the_formation_energy": {"meV_per_%_of_biaxial_strain": {"(0 0 1)": {"HSE06": -94, "DD-r²SCAN": -83, "r²SCAN": -90}}, "meV_per_%_of_strain_under_uniaxial_stress": {"[1 0 0]": {"HSE06": -104, "DD-r²SCAN": -117, "r²SCAN": -107}}}}, {"charge": -3, "net_spin_μB": 1, "structure_in_HSE06": {"point_group_within_0.04_Å": "1", "in_words": "One Ti has 1 O at 1.84 Å, 5 O at 2.07 to 2.25 Å and 1 O at 2.46 Å, and lies on a site of Hf, which in the perfect crystal has 7 neighbours at a mean 2.15 Å. One Ca has 7 O at 2.19 to 2.39 Å, and lies on a site of Hf, which in the perfect crystal has 7 neighbours at a mean 2.15 Å. The largest moments, in μB, are 0.88 on Ti.", "nearest_atoms_Å": ["Ti -1.42 1.30 0.26", "Ca 1.41 -1.30 -0.26", "O 0.14 0.34 0.52", "O -0.34 2.87 -0.55", "O -0.71 2.07 2.10", "O -0.45 -2.41 -0.63", "O -3.07 2.44 1.15", "O -2.61 -0.25 1.37", "O -2.17 -0.14 -1.30", "O 2.15 -2.83 1.25", "O 0.64 -0.58 -2.32", "O 2.62 -2.91 -1.51", "O 3.11 -0.07 -1.35", "O 2.62 -0.14 1.45", "O -2.69 2.42 -1.52"]}, "Bader_charges_and_volumes_in_HSE06": "Ti +2.06 e and 8.5 Å³; Ca +1.59 e and 10.4 Å³", "elastic_dipole_eV": {"HSE06": [19.9, 8.1, 5.6, 0.6, 0.2, -1.6], "DD-r²SCAN": [21.7, 8.2, 8.8, 0.7, -0.3, -1.5], "r²SCAN": [20.3, 7.7, 7.5, 0.7, -0.1, -1.4]}, "relaxation_volume_Å3": {"HSE06": 8.9, "DD-r²SCAN": 11.3, "r²SCAN": 10.6}, "relaxation_volume_with_the_Fermi_level_at_the_conduction_band_Å3": {"HSE06": 8.8, "DD-r²SCAN": 7.6, "r²SCAN": 8.0}, "slopes_of_the_formation_energy": {"meV_per_%_of_biaxial_strain": {"(0 0 1)": {"HSE06": -228, "DD-r²SCAN": -216, "r²SCAN": -209}}, "meV_per_%_of_strain_under_uniaxial_stress": {"[1 0 0]": {"HSE06": -160, "DD-r²SCAN": -179, "r²SCAN": -166}}}}], "levels": [{"transition": "(-2/-3)", "notes": ["These charges' lowest forms are different centres, on unlike sites, along unlike axes or with their parts exchanged. So this level and its shifts hold only if the defect can move from one to the other."], "above_the_valence_band_eV": {"HSE06": 4.38, "DD-r²SCAN": 4.75, "r²SCAN": 3.91}, "growth_of_its_distance_from_the_valence_band_meV_per_GPa": {"HSE06": 23, "DD-r²SCAN": 28, "r²SCAN": 27}, "growth_of_its_distance_from_the_conduction_band_meV_per_GPa": {"HSE06": -22, "DD-r²SCAN": -20, "r²SCAN": -22}}], "agreement_of_the_methods": "Each of the defect's volumes and slopes has 3 methods. Of the 10 that aren't close to zero, they agree on every sign, and their range is a median 13% of the largest size. They agree on the order of the charges' volumes.", "series_in_HSE06": {"hydrostatic_pressure": {"volume_change_%": [-1.5, 0.0, 1.5], "pressure_GPa": [3.05, 0.0, -3.16], "band_gap_eV": [5.732, 5.718, 5.723], "charge_-2": {"change_in_formation_energy_meV": [115, 0, -98], "mean_distance_from_Ca_to_its_7_nearest_O_Å": [2.295, 2.313, 2.331], "mean_distance_from_Ti_to_its_2_nearest_O_Å": [1.835, 1.831, 1.831]}, "charge_-3": {"change_in_formation_energy_meV": [199, 0, -160], "mean_distance_from_Ti_to_its_1_nearest_O_Å": [1.841, 1.842, 1.842], "mean_distance_from_Ca_to_its_7_nearest_O_Å": [2.289, 2.302, 2.318]}, "(-2/-3)_between_different_centres_above_the_valence_band_eV": [4.464, 4.38, 4.318]}, "biaxial_strain_on_(0 0 1)": {"strain_%": [-2.0, -1.0, 0.0, 1.0, 2.0], "stress_GPa": [-8.91, -4.41, 0.0, 4.24, 8.28], "volume_change_per_unit_strain": 1.08, "band_gap_eV": [5.882, 5.782, 5.718, 5.67, 5.63], "rise_of_the_valence_top_beyond_its_mean_slope_meV": [-37, -8, 0, -7, -28], "charge_-2": {"change_in_formation_energy_meV": [211, 99, 0, -93, -184], "mean_distance_from_Ca_to_its_7_nearest_O_Å": [2.293, 2.303, 2.313, 2.323, 2.334], "mean_distance_from_Ti_to_its_2_nearest_O_Å": [1.815, 1.823, 1.831, 1.839, 1.849]}, "charge_-3": {"change_in_formation_energy_meV": [499, 237, 0, -218, -419], "mean_distance_from_Ti_to_its_1_nearest_O_Å": [1.831, 1.834, 1.842, 1.85, 1.858], "mean_distance_from_Ca_to_its_7_nearest_O_Å": [2.28, 2.29, 2.302, 2.315, 2.329]}, "(-2/-3)_between_different_centres_above_the_valence_band_eV": [4.668, 4.519, 4.38, 4.255, 4.145]}, "uniaxial_stress_along_[1 0 0]": {"strain_%": [-1.0, 0.0, 1.0], "stress_GPa": [-2.48, 0.0, 2.59], "volume_change_per_unit_strain": 0.49, "band_gap_eV": [5.737, 5.718, 5.7], "charge_-2": {"change_in_formation_energy_meV": [104, 0, -105], "mean_distance_from_Ca_to_its_7_nearest_O_Å": [2.308, 2.313, 2.318], "mean_distance_from_Ti_to_its_2_nearest_O_Å": [1.829, 1.831, 1.832]}, "charge_-3": {"change_in_formation_energy_meV": [162, 0, -162], "mean_distance_from_Ti_to_its_1_nearest_O_Å": [1.839, 1.842, 1.844], "mean_distance_from_Ca_to_its_7_nearest_O_Å": [2.299, 2.302, 2.306]}, "(-2/-3)_between_different_centres_above_the_valence_band_eV": [4.438, 4.38, 4.323]}}, "run_times": ["HSE06 relaxation and search for lower states of the perfect supercell, in the DFT code (144 atoms): 42 s on one H200.", "HSE06 relaxation and search for lower states, in the DFT code, 2 runs (144 atoms): 51 to 61 s each on one H100.", "HSE06 relaxations and searches for lower states under strain of the perfect supercell, in the DFT code, 2 runs (144 atoms): 76 to 92 s each on one H200.", "HSE06 relaxations and searches for lower states under strain of the perfect supercell, in the DFT code (144 atoms): 138 s on one H100.", "HSE06 relaxations and searches for lower states under strain, in the DFT code, 2 runs (144 atoms): 282 to 379 s each on one H100.", "DD-r²SCAN relaxation and search for lower states of the perfect supercell, in the DFT code (144 atoms): 56 s on one H200.", "DD-r²SCAN relaxation and search for lower states, in the DFT code, 2 runs (144 atoms): 73 to 88 s each on one H100.", "r²SCAN relaxation and search for lower states of the perfect supercell, in the DFT code (144 atoms): 178 s on 16 vCPUs (AMD EPYC).", "r²SCAN relaxation and search for lower states, in the DFT code, 2 runs (144 atoms): 279 to 376 s each on 16 vCPUs (Intel Xeon 6975P-C)."]}